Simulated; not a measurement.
{"series": "Reactions with N2H4 in the gas: protolysis, by its H–NH2NH, at a precursor's MeCp", "what_changes": "the precursor, which may be a fragment of one or the product of its earlier exchanges, and may never have been made", "about": "These values are gathered from the members' own records, and the series may have further members that aren't given here. A pair of members is compared in the methods that have both. The methods disagree on it if two put it in opposite orders, each by more than any stated margin, and it's otherwise too close to tell if one is within that margin. Signs are counted likewise. A percentage is null where the mean size is within the margin. Agreement between methods doesn't show that they're right.", "quantities": [{"quantity": "the reaction's enthalpy at 298 K, in kJ/mol", "methods_and_checks": ["Single points in def2-TZVPD in PySCF, on ωB97X-D3(BJ) structures (or in a few cases ωB97X-V's) that the learned potential OrbMol-v2 proposed, with harmonic thermal terms. Each is one reaction of free molecules in the gas, which was listed by rule, and the pair may react faster in another way. Against measurements on small molecules, ωB97M-V missed three of our five marks. Its reaction enthalpies are off by 7 kJ/mol on average (8%) in 27 cases with no transition metal, which passed, and by 20 (24%) in 14 with one, which missed. Its 16 rates of abstraction are off threefold on average, which passed. Its 12 other rates are off twentyfold, and their changes between like cases by 106%, which missed. The worst are its only two of transition metals: Ti(NMe2)4 with NH3 is ten million times too slow, for no known reason, and Fe(CO)4 with H2, which changes spin, 20,000 times too fast. Its 20 activation energies are off by 7 kJ/mol (42%), which missed. In that order CCSD(T), which lacks that Ti case, is off by 6%, 16%, elevenfold, eightfold and 21%. Four more cases have no calculated rate. Nearly all the rates are of silanes and germanes, and none is of Mo, W, Ru, Rh or Ir, nor of an exchange between centres, a silylation, an addition to an oxo or a transfer of O."], "members": [{"member": "Ir(MeCp)(chd) + N2H4 → Ir(NH2NH)(chd) + MeCpH (MeCp is methylcyclopentadienyl, C6H7) (chd is 1,3-cyclohexadiene, C6H8)", "ωB97M-V": 160.5, "PW6B95-D3(BJ)": 156.7, "PBE0-D3(BJ)": 155.5, "r²SCAN-D4": 136.9}, {"member": "Ir(MeCp)(cod) + N2H4 → Ir(NH2NH)(cod) + MeCpH (MeCp is methylcyclopentadienyl, C6H7) (cod is 1,5-cyclooctadiene, C8H12)", "ωB97M-V": 151.8, "PW6B95-D3(BJ)": 145.8, "PBE0-D3(BJ)": 144.8, "r²SCAN-D4": 125.9}, {"member": "Pt(MeCp)(CH3)3 + N2H4 → Pt(NH2NH)(CH3)3 + MeCpH (MeCp is methylcyclopentadienyl, C6H7)", "ωB97M-V": 142.2, "PW6B95-D3(BJ)": 141.0, "PBE0-D3(BJ)": 136.1, "r²SCAN-D4": 121.4}, {"member": "Rh(MeCp)(chd) + N2H4 → Rh(NH2NH)(chd) + MeCpH (MeCp is methylcyclopentadienyl, C6H7) (chd is 1,3-cyclohexadiene, C6H8)", "ωB97M-V": 148.8, "PW6B95-D3(BJ)": 147.6, "PBE0-D3(BJ)": 145.9, "r²SCAN-D4": 134.0}, {"member": "Ru(MeCp)2 + N2H4 → Ru(NH2NH)(MeCp) + MeCpH (MeCp is methylcyclopentadienyl, C6H7)", "note": "Its own record has doubts.", "ωB97M-V": 235.0, "PW6B95-D3(BJ)": 235.2, "PBE0-D3(BJ)": 232.3, "r²SCAN-D4": 216.1}, {"member": "Sc(MeCp)3 + N2H4 → Sc(NH2NH)(MeCp)2 + MeCpH (MeCp is methylcyclopentadienyl, C6H7)", "ωB97M-V": -21.1, "PW6B95-D3(BJ)": -8.1, "PBE0-D3(BJ)": -19.1, "r²SCAN-D4": -28.9}], "agreement": {"margin": 4.0, "all methods": {"on_each_member's_sign": {"agree": 6, "disagree": 0}, "on_each_pair's_order": {"agree": 13, "disagree": 0, "too_close_to_tell": 2}}, "PW6B95-D3(BJ) against ωB97M-V": {"on_each_member's_sign": {"agree": 6, "disagree": 0}, "on_each_pair's_order": {"agree": 14, "disagree": 0, "too_close_to_tell": 1}, "mean_difference": 0.167, "mean_absolute_difference_as_percent_of_the_mean_size": 3.0, "mean_absolute_difference_in_changes_between_members_as_percent_of_their_mean_size": 8.0}, "PBE0-D3(BJ) against ωB97M-V": {"on_each_member's_sign": {"agree": 6, "disagree": 0}, "on_each_pair's_order": {"agree": 14, "disagree": 0, "too_close_to_tell": 1}, "mean_difference": -3.62, "mean_absolute_difference_as_percent_of_the_mean_size": 3.0, "mean_absolute_difference_in_changes_between_members_as_percent_of_their_mean_size": 4.3}, "r²SCAN-D4 against ωB97M-V": {"on_each_member's_sign": {"agree": 6, "disagree": 0}, "on_each_pair's_order": {"agree": 13, "disagree": 0, "too_close_to_tell": 2}, "mean_difference": -18.6, "mean_absolute_difference_as_percent_of_the_mean_size": 13.0, "mean_absolute_difference_in_changes_between_members_as_percent_of_their_mean_size": 8.9}}}, {"quantity": "the enthalpy of the fastest path's highest saddle over the free reactants at 298 K, in kJ/mol", "methods_and_checks": ["Single points in def2-TZVPD in PySCF, on ωB97X-D3(BJ) structures (or in a few cases ωB97X-V's) that the learned potential OrbMol-v2 proposed, with harmonic thermal terms. Each is one reaction of free molecules in the gas, which was listed by rule, and the pair may react faster in another way. Against measurements on small molecules, ωB97M-V missed three of our five marks. Its reaction enthalpies are off by 7 kJ/mol on average (8%) in 27 cases with no transition metal, which passed, and by 20 (24%) in 14 with one, which missed. Its 16 rates of abstraction are off threefold on average, which passed. Its 12 other rates are off twentyfold, and their changes between like cases by 106%, which missed. The worst are its only two of transition metals: Ti(NMe2)4 with NH3 is ten million times too slow, for no known reason, and Fe(CO)4 with H2, which changes spin, 20,000 times too fast. Its 20 activation energies are off by 7 kJ/mol (42%), which missed. In that order CCSD(T), which lacks that Ti case, is off by 6%, 16%, elevenfold, eightfold and 21%. Four more cases have no calculated rate. Nearly all the rates are of silanes and germanes, and none is of Mo, W, Ru, Rh or Ir, nor of an exchange between centres, a silylation, an addition to an oxo or a transfer of O."], "members": [{"member": "Ir(MeCp)(chd) + N2H4 → Ir(NH2NH)(chd) + MeCpH (MeCp is methylcyclopentadienyl, C6H7) (chd is 1,3-cyclohexadiene, C6H8)", "ωB97M-V": 153.2, "PW6B95-D3(BJ)": 154.7, "PBE0-D3(BJ)": 131.9, "r²SCAN-D4": 111.7}, {"member": "Ir(MeCp)(cod) + N2H4 → Ir(NH2NH)(cod) + MeCpH (MeCp is methylcyclopentadienyl, C6H7) (cod is 1,5-cyclooctadiene, C8H12)", "ωB97M-V": 135.3, "PW6B95-D3(BJ)": 128.1, "PBE0-D3(BJ)": 112.4, "r²SCAN-D4": 83.3}, {"member": "Pt(MeCp)(CH3)3 + N2H4 → Pt(NH2NH)(CH3)3 + MeCpH (MeCp is methylcyclopentadienyl, C6H7)", "ωB97M-V": 109.5, "PW6B95-D3(BJ)": 108.8, "PBE0-D3(BJ)": 92.6, "r²SCAN-D4": 72.5}, {"member": "Rh(MeCp)(chd) + N2H4 → Rh(NH2NH)(chd) + MeCpH (MeCp is methylcyclopentadienyl, C6H7) (chd is 1,3-cyclohexadiene, C6H8)", "ωB97M-V": 152.3, "PW6B95-D3(BJ)": 152.7, "PBE0-D3(BJ)": 136.1, "r²SCAN-D4": 114.9}, {"member": "Ru(MeCp)2 + N2H4 → Ru(NH2NH)(MeCp) + MeCpH (MeCp is methylcyclopentadienyl, C6H7)", "note": "Its own record has doubts.", "ωB97M-V": 198.8, "PW6B95-D3(BJ)": 199.6, "PBE0-D3(BJ)": 179.6, "r²SCAN-D4": 159.2}, {"member": "Sc(MeCp)3 + N2H4 → Sc(NH2NH)(MeCp)2 + MeCpH (MeCp is methylcyclopentadienyl, C6H7)", "ωB97M-V": 21.2, "PW6B95-D3(BJ)": 24.2, "PBE0-D3(BJ)": 7.9, "r²SCAN-D4": -7.4}], "agreement": {"margin": 4.0, "all methods": {"on_each_member's_sign": {"agree": 5, "disagree": 1}, "on_each_pair's_order": {"agree": 14, "disagree": 0, "too_close_to_tell": 1}}, "PW6B95-D3(BJ) against ωB97M-V": {"on_each_member's_sign": {"agree": 6, "disagree": 0}, "on_each_pair's_order": {"agree": 14, "disagree": 0, "too_close_to_tell": 1}, "mean_difference": -0.367, "mean_absolute_difference_as_percent_of_the_mean_size": 1.8, "mean_absolute_difference_in_changes_between_members_as_percent_of_their_mean_size": 5.6}, "PBE0-D3(BJ) against ωB97M-V": {"on_each_member's_sign": {"agree": 6, "disagree": 0}, "on_each_pair's_order": {"agree": 14, "disagree": 0, "too_close_to_tell": 1}, "mean_difference": -18.3, "mean_absolute_difference_as_percent_of_the_mean_size": 14.3, "mean_absolute_difference_in_changes_between_members_as_percent_of_their_mean_size": 6.3}, "r²SCAN-D4 against ωB97M-V": {"on_each_member's_sign": {"agree": 5, "disagree": 1}, "on_each_pair's_order": {"agree": 14, "disagree": 0, "too_close_to_tell": 1}, "mean_difference": -39.4, "mean_absolute_difference_as_percent_of_the_mean_size": 30.7, "mean_absolute_difference_in_changes_between_members_as_percent_of_their_mean_size": 12.8}}}]}